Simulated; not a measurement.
{"material": "P6₃/mmc CaIn₂P₂(0001) on I-42m Ag₂BaGeS₄(100)", "family": "junctions of semiconductors and insulators", "design": {"substrate": "Ag2BaGeS4", "film": "CaIn2P2", "fit": 1}, "method": "One abrupt interface between two stoichiometric slabs in vacuum, at 0 K, with the film strained to the substrate. Indices are on the axes of each space group's standard setting. Each crystal was relaxed beforehand in r²SCAN+rVV10 in VASP. The learned potential PET-MAD ranked its faces and endings, and with D3 chose the arrangement, and but for magnetic metals and some other magnets set the film's thinning and inner displacements and each slab's far face, which DFT holds as they are. r²SCAN+rVV10 in our DFT code (PAW, 480 eV, dipole correction) relaxed up to 6 Å on each side of the interface, and the same atoms of each slab alone, for up to three pairs of endings. The values are those of the pair with the highest work of separation less the cost of its two cuts, which is the potential's less what the bare slabs gain in DFT. Band edges are those of the unstrained bulk crystals in HSE06, plus any spin–orbit shift from r²SCAN in VASP, lined up by the atoms' potentials in each slab's middle, and followed to the interface along any field there.", "check_against_measurements": {"summary": "The valence offsets were compared with published measurements on 103 pairs, whatever face was measured, and the conduction offsets on 40, many of them derived from measured gaps. They were 0.91 and 0.93 eV off (root mean square). Half of the valence offsets were within 0.38 eV, but 19 missed by over 1 eV, and the worst by 3.9 eV. Sorted afterwards, those with a face that is said to be made neutral by a partly filled plane, or with a warning of a field, did no better than predicting no change, and those with a gap of over 6 eV were about 1.2 eV off. The work and the dipole are unchecked. About a fifth of the library was added after this comparison: most of its magnets, ordered alloys and semimetals, every crystal of over 24 atoms, and those with Pr, Nd or a noble gas.", "properties": {"valence offset": {"bar": "missed, with a mean error in a change of 0.92 eV, against a bar of 0.35 and 1.76 for predicting no change", "least_change_taken_as_resolved": "0.95 eV"}, "conduction offset": {"bar": "missed, with a mean error in a change of 0.70 eV, against a bar of 0.35 and 1.42 for predicting no change", "least_change_taken_as_resolved": "0.95 eV"}}}, "known_limit": "Our DFT code often warns that a k-mesh, which is shifted off Γ, lacks the crystal's symmetry. For 107 bulk crystals with that warning, the HSE06 gaps were within 0.1 eV of VASP's. Its effect on the slabs is untested.", "warnings": ["Nothing tests how far the two crystals would react in time, or whether this interface could be grown. Other faces, endings or oxygen contents can give very different values."], "caution": "Some of these results are doubtful; see the notes after them.", "substrate": {"formula": "Ag2BaGeS4", "space_group": "I-42m", "lattice_lengths_A": [6.813, 6.813, 8.001], "face": "(100)", "cells_in_the_ending": 1, "outer_planes_before_relaxing": "S₂, Ag₂BaGe at 1.3 Å, S₂ at 2.6 Å", "on_the_relaxed_bare_face": "each element's outermost atom lies at a depth of 0.0 Å for S, 1.2 Å for Ge, 1.4 Å for Ag and 1.4 Å for Ba", "hse06_gap_eV": 1.63, "r2scan_rvv10_gap_without_spin_orbit_coupling_eV": 0.98, "spin_orbit_coupling_included": true, "bare_ionisation_energy_eV": 5.49, "bare_electron_affinity_eV": 3.86}, "film": {"formula": "CaIn2P2", "space_group": "P6_3/mmc", "lattice_lengths_A": [4.036, 4.036, 17.422], "face": "(0001)", "cells_in_the_ending": 1, "outer_planes_before_relaxing": "In, P at 1.2 Å, Ca at 3.0 Å", "on_the_relaxed_bare_face": "each element's outermost atom lies at a depth of 0.0 Å for In, 1.6 Å for P and 3.6 Å for Ca", "note": "The lattice lengths are the unstrained crystal's, and the bare levels the strained film's.", "hse06_gap_eV": 1.14, "r2scan_rvv10_gap_without_spin_orbit_coupling_eV": 0.86, "spin_orbit_coupling_included": true, "bare_ionisation_energy_eV": 4.43, "bare_electron_affinity_eV": 3.29}, "fit": "4 cells of CaIn₂P₂(0001) on 1 of Ag₂BaGeS₄(100), with [1-100] along [010], in 54.5 Å² and 116 atoms; the film is strained by −0.9% and −2.5% in the plane and +1.1% along its normal", "values": {"valence_offset_eV": 0.66, "conduction_offset_eV": 0.17, "work_of_separation_J_per_m2": 1.26, "shortest_distance_across_A": 2.47, "interface_dipole_eV": -0.4, "alignment": "staggered (type II), with the lower conduction edge in Ag₂BaGeS₄ and the higher valence edge in CaIn₂P₂"}, "standard_errors": {}, "definitions": {"valence_offset_eV": "The film's valence edge less the substrate's.", "conduction_offset_eV": "The film's conduction edge less the substrate's.", "work_of_separation_J_per_m2": "The energy to part the interface into two relaxed slabs, with the film still strained.", "shortest_distance_across_A": "The shortest distance between an atom of the substrate and one of the film.", "interface_dipole_eV": "How far joining raises the film's levels against the substrate's, from where a common vacuum level puts them."}, "search": ["the learned potential PET-MAD, with D3's dispersion, relaxed 32 placings, and has a work of separation of 1.20 J/m² for this one", "Ag₂BaGeS₄ ends, before relaxing and in one cell of its face, in S₂, Ag₂BaGe at 1.3 Å, S₂ at 2.6 Å", "CaIn₂P₂ ends, before relaxing and in one cell of its face, in In, P at 1.2 Å, Ca at 3.0 Å"], "other_endings": [], "bonding": "shortest distance across 2.47 Å (In–S, the film's atom first); contacts within 1.17 times their covalent radii and 0.7 Å of both atoms' shortest: In–S 3.7 per nm² at 2.47–2.48 Å, In–Ag 3.7 per nm² at 2.78–2.79 Å", "structure": {"cell_A": [[6.813, 0.0, 0.0], [0.0, 8.001, 0.0], [0.0, 0.0, 64.0]], "symbols": "S S Ag Ag Ba Ge S S S S Ag Ag Ba Ge S S S S Ag Ag Ba Ge S S S S Ag Ag Ba Ge S S S S Ag Ag Ba Ge S S S S Ag Ag Ba Ge S S S S Ag Ag Ba Ge S S In P Ca P In In P Ca P In In P Ca P In In P Ca P In In P Ca P In In P Ca P In In P Ca P In In P Ca P In In P Ca P In In P Ca P In In P Ca P In In P Ca P In", "substrate_atoms": 56, "positions_from_the_learned_potential_A": [[5.57, 5.39, 7.71], [1.23, 2.61, 7.71], [3.25, 2.58, 9.11], [3.55, 5.42, 9.11], [0.0, 8.0, 9.14], [6.81, 4.0, 8.9], [5.45, 2.77, 10.24], [1.36, 5.23, 10.24], [2.09, 1.25, 11.21], [4.72, 6.75, 11.21], [0.04, 6.13, 12.44], [6.77, 1.87, 12.44], [3.41, 4.0, 12.53], [3.41, 0.0, 12.48], [2.11, 6.75, 13.78], [4.7, 1.25, 13.78], [5.52, 5.25, 14.6], [1.29, 2.75, 14.6], [3.41, 2.0, 15.89], [3.41, 6.0, 15.89], [0.0, 0.0, 15.89], [0.0, 4.0, 15.89], [5.52, 2.75, 17.19], [1.29, 5.25, 17.19], [2.11, 1.25, 18.01], [4.7, 6.75, 18.01], [0.0, 6.0, 19.3], [0.0, 2.0, 19.3], [3.41, 4.0, 19.3], [3.41, 0.0, 19.3], [2.11, 6.75, 20.59], [4.7, 1.25, 20.59], [5.52, 5.25, 21.41], [1.29, 2.75, 21.41], [3.41, 2.0, 22.71], [3.41, 6.0, 22.71], [0.0, 0.0, 22.71], [0.0, 4.0, 22.71], [5.52, 2.75, 24.0], [1.29, 5.25, 24.0], [2.11, 1.25, 24.82], [4.7, 6.75, 24.82], [0.05, 6.02, 26.11], [6.74, 1.95, 26.09], [3.41, 4.0, 26.1], [3.41, 0.0, 26.1], [2.22, 6.71, 27.44], [4.6, 1.27, 27.46], [5.48, 5.3, 28.21], [1.28, 2.7, 28.16], [3.1, 1.52, 29.79], [3.74, 6.67, 29.78], [0.04, 7.99, 29.29], [6.8, 3.99, 29.39], [5.42, 2.62, 30.54], [1.47, 5.32, 30.46], [3.96, 1.16, 56.29], [5.08, 7.16, 55.02], [2.8, 7.16, 53.27], [3.93, 1.16, 51.42], [5.05, 7.16, 50.22], [5.05, 7.16, 47.44], [3.93, 1.16, 46.23], [2.79, 7.16, 44.42], [5.07, 7.16, 42.61], [3.94, 1.16, 41.41], [3.94, 1.16, 38.63], [5.07, 7.16, 37.43], [2.75, 7.18, 35.59], [3.9, 1.09, 33.87], [4.89, 7.18, 32.3], [3.96, 5.16, 56.29], [5.08, 3.16, 55.02], [2.8, 3.16, 53.27], [3.93, 5.16, 51.42], [5.05, 3.16, 50.22], [5.05, 3.16, 47.44], [3.93, 5.16, 46.23], [2.79, 3.16, 44.42], [5.07, 3.16, 42.61], [3.94, 5.16, 41.41], [3.94, 5.16, 38.63], [5.07, 3.16, 37.43], [2.81, 3.13, 35.65], [3.94, 5.19, 33.79], [5.08, 3.11, 32.94], [0.55, 3.16, 56.29], [1.67, 1.16, 55.02], [6.21, 1.16, 53.27], [0.52, 3.16, 51.42], [1.64, 1.16, 50.22], [1.65, 1.16, 47.44], [0.52, 3.16, 46.23], [6.2, 1.16, 44.42], [1.66, 1.16, 42.61], [0.54, 3.16, 41.41], [0.54, 3.16, 38.63], [1.66, 1.16, 37.43], [6.19, 1.13, 35.63], [0.6, 3.07, 33.88], [1.79, 1.21, 32.29], [0.55, 7.16, 56.29], [1.67, 5.16, 55.02], [6.21, 5.16, 53.27], [0.52, 7.16, 51.42], [1.64, 5.16, 50.22], [1.65, 5.16, 47.44], [0.52, 7.16, 46.23], [6.2, 5.16, 44.42], [1.66, 5.16, 42.61], [0.54, 7.16, 41.41], [0.54, 7.16, 38.63], [1.66, 5.16, 37.43], [6.2, 5.21, 35.6], [0.42, 7.3, 33.65], [1.55, 5.18, 32.91]], "relaxed_positions_A": [[5.57, 5.39, 7.71], [1.23, 2.61, 7.71], [3.25, 2.58, 9.11], [3.55, 5.42, 9.11], [0.0, 8.0, 9.14], [6.81, 4.0, 8.9], [5.45, 2.77, 10.24], [1.36, 5.23, 10.24], [2.09, 1.25, 11.21], [4.72, 6.75, 11.21], [0.04, 6.13, 12.44], [6.77, 1.87, 12.44], [3.41, 4.0, 12.53], [3.41, 0.0, 12.48], [2.11, 6.75, 13.78], [4.7, 1.25, 13.78], [5.52, 5.25, 14.6], [1.29, 2.75, 14.6], [3.41, 2.0, 15.89], [3.41, 6.0, 15.89], [0.0, 0.0, 15.89], [0.0, 4.0, 15.89], [5.52, 2.75, 17.19], [1.29, 5.25, 17.19], [2.11, 1.25, 18.01], [4.7, 6.75, 18.01], [0.0, 6.0, 19.3], [0.0, 2.0, 19.3], [3.41, 4.0, 19.3], [3.41, 0.0, 19.3], [2.11, 6.75, 20.59], [4.7, 1.25, 20.59], [5.52, 5.25, 21.41], [1.29, 2.75, 21.41], [3.41, 2.0, 22.71], [3.41, 6.0, 22.71], [0.0, 0.0, 22.71], [0.0, 4.0, 22.71], [5.52, 2.75, 24.0], [1.29, 5.25, 24.0], [2.11, 1.25, 24.82], [4.7, 6.75, 24.82], [0.05, 6.0, 26.13], [6.74, 1.97, 26.1], [3.41, 4.0, 26.11], [3.41, 0.0, 26.11], [2.22, 6.7, 27.44], [4.6, 1.29, 27.45], [5.47, 5.3, 28.2], [1.29, 2.72, 28.15], [3.04, 1.54, 29.87], [3.74, 6.68, 29.87], [0.03, 8.0, 29.27], [6.8, 4.0, 29.38], [5.42, 2.63, 30.52], [1.46, 5.32, 30.46], [3.96, 1.16, 56.32], [5.07, 7.16, 55.04], [2.8, 7.16, 53.3], [3.92, 1.16, 51.45], [5.04, 7.16, 50.25], [5.05, 7.16, 47.46], [3.92, 1.16, 46.26], [2.79, 7.16, 44.45], [5.06, 7.16, 42.64], [3.94, 1.16, 41.44], [3.94, 1.16, 38.66], [5.06, 7.16, 37.45], [2.76, 7.18, 35.61], [3.92, 1.1, 33.89], [4.92, 7.18, 32.34], [3.96, 5.16, 56.32], [5.07, 3.16, 55.04], [2.8, 3.16, 53.3], [3.92, 5.16, 51.45], [5.04, 3.16, 50.25], [5.05, 3.16, 47.46], [3.92, 5.16, 46.26], [2.79, 3.16, 44.45], [5.06, 3.16, 42.64], [3.94, 5.16, 41.44], [3.94, 5.16, 38.66], [5.06, 3.16, 37.45], [2.81, 3.13, 35.68], [3.94, 5.19, 33.81], [5.08, 3.12, 32.93], [0.55, 3.16, 56.32], [1.67, 1.16, 55.04], [6.2, 1.16, 53.3], [0.51, 3.16, 51.45], [1.64, 1.16, 50.25], [1.64, 1.16, 47.46], [0.51, 3.16, 46.26], [6.19, 1.16, 44.45], [1.66, 1.16, 42.64], [0.53, 3.16, 41.44], [0.53, 3.16, 38.66], [1.66, 1.16, 37.45], [6.2, 1.13, 35.66], [0.59, 3.07, 33.9], [1.79, 1.19, 32.34], [0.55, 7.16, 56.32], [1.67, 5.16, 55.04], [6.2, 5.16, 53.3], [0.51, 7.16, 51.45], [1.64, 5.16, 50.25], [1.64, 5.16, 47.46], [0.51, 7.16, 46.26], [6.19, 5.16, 44.45], [1.66, 5.16, 42.64], [0.53, 7.16, 41.44], [0.53, 7.16, 38.66], [1.66, 5.16, 37.45], [6.19, 5.2, 35.63], [0.44, 7.28, 33.69], [1.55, 5.16, 32.92]], "largest_force_eV_per_A": 0.018}, "notes_on_the_results": {"warnings": ["The slab of CaIn₂P₂ carries a field, by which its levels are put 0.13 eV lower at the interface than in its middle. The values are less sure for that.", "Alone, the slab of CaIn₂P₂ has states deep in its gap, as a face that isn't fully reconstructed does. Its bare levels, the dipole and the work may therefore be far from a real surface's, and so may the line-up where the crystals hardly bond.", "The joined cell has next to no gap in r²SCAN, so the offsets depend on how the states there are filled."]}, "run_times": ["structure search with the learned potential PET-MAD and D3 (116 atoms): 129 s on 16 vCPUs (Intel Xeon).", "r²SCAN+rVV10 potentials and edges of a bulk crystal in our DFT code, 2 runs (8 to 10 atoms): 5 to 14 s each on 16 vCPUs (AMD EPYC, Intel Xeon).", "HSE06 band edges of a bulk crystal in our DFT code, 2 runs (8 to 10 atoms): 12 to 13 s each on 16 vCPUs (AMD EPYC, Intel Xeon).", "r²SCAN+rVV10 relaxation of a slab in our DFT code, 3 runs (56 to 116 atoms): 43 to 356 s each on 16 vCPUs (AMD EPYC, Intel Xeon).", "r²SCAN+rVV10 single point of a slab in our DFT code, 3 runs (56 to 116 atoms): 86 to 654 s each on 16 vCPUs (Intel Xeon)."]}